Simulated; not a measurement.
{"formula": "V5Ge2Si", "space_group": "I4/mcm", "property": "plasma frequency and Fermi velocity", "method": {"name": "r²SCAN", "program": "The DFT code and BoltzTraP2 26.3.1", "known_error": "In our tests on 28 metals, its plasma frequencies missed the measured ones by 13% in the median and were mostly too high, most of all in the magnets Fe and FeSn, at 1.7 and 2.6 times the measured."}, "notes": ["BoltzTraP2 interpolated the bands from 16271 irreducible k-points. The sums over the Fermi surface are at 300 K, without spin–orbit coupling. The plasma frequency is Drude's, unscreened. All electrons are taken to have one mean free path λ, which isn't calculated. Correlations that make electrons heavier are left out.", "These are the figures of the magnetic order that is given, and can change much with that order."], "caution": "The crystal's structure or ground state is in some doubt; see the notes after the results.", "values": {"plasma_frequency_eV": 1.36, "rms_fermi_velocity_1e5_m_per_s": 1.58, "resistivity_times_mean_free_path_1e-16_ohm_m2": 48.1, "lowest_plasma_frequency_eV": 1.35, "highest_plasma_frequency_eV": 1.37, "resistivity_times_mean_free_path_along_best_axis_1e-16_ohm_m2": 46.5, "resistivity_times_mean_free_path_along_worst_axis_1e-16_ohm_m2": 51.8}, "structure": {"cell": {"a": 9.516, "c": 4.745}, "sites": [["V", "4b", 0, 0.5, 0.25], ["V", "16k", 0.0744, 0.2219, 0], ["Ge", "8h", 0.1656, 0.6656, 0], ["Si", "4a", 0, 0, 0.25]], "relaxed_in": "r²SCAN", "starting_structure": "a guess, made by putting other elements into another crystal's structure, and relaxing or resizing it with learned potentials"}, "ground_state": {"method": "r²SCAN", "program": "dft", "energy_above_hull_meV_per_atom": 0, "magnetic_order": "antiferromagnetic"}, "notes_on_the_results": {"notes": ["The plasma frequency is 1.35 eV in the ab plane and 1.37 along c, with a root mean square of 1.36. On their own k-mesh, these sums have 0.38 states per eV and atom at the Fermi level.", "The resistivity times λ is 46.5 × 10⁻¹⁶ Ω m² in the ab plane and 51.8 along c, with a harmonic mean of 48.1.", "The remaining notes are on the crystal's structure and ground state.", "DFT often gives a metal weak moments that the real one lacks, so this one's may not be real."]}, "run_times": {"this_property": ["r²SCAN single point with band energies, 56 runs (16 atoms, 648 k-points, spin-polarised): from 37 s (bands at 56 k-points) to 1.9 min (bands at 603 k-points) on 16 vCPUs, summing to 73 min.", "BoltzTraP2, band interpolation and Boltzmann transport, 5 runs (16 atoms, 18 bands): from 5 s (143 irreducible k-points) to 36 s (2,639 irreducible k-points) on 4 vCPUs (AMD EPYC), summing to 60 s.", "BoltzTraP2, band interpolation and Boltzmann transport, 2 runs (16 atoms, 18 bands): 7.1 min (7,503 irreducible k-points) and 8.5 min (16,271 irreducible k-points) on 32 vCPUs (AMD EPYC).", "Together these used 28 vCPU-hours."]}}